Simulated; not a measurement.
{"reaction": "NbH3Cl2 + BH3 → NbH4Cl + BH2Cl", "what": "Exchange of ligands in the gas: Cl on Nb changes places with H on the B of BH3.", "about": "One reaction of two uncharged molecules in the gas. The first is a precursor for atomic layer or chemical vapour deposition, a fragment of one or the product of its earlier exchanges, and the other a co-reactant, etchant, by-product or radical that it may meet. Such reactions run where doses overlap, and are only analogues of those on a surface. The reaction was listed by rule, so the same pair may react faster in another way, and its molecules may never have been made. Each is taken as a monomer, though some, such as BH3 and many of Al's, dimerise. Formulas show which atoms are joined, and no multiple bonds.", "method": {"program": "PySCF 2.15.1, in Gaussian basis sets with density fitting. Elements beyond Kr have scalar-relativistic core potentials, and lighter ones no relativity.", "search": "The learned potential OrbMol-v2 searched each molecule's shapes, conformers and spins. It sought the path from random guesses with the bonds half made, and by drawing the free molecules together, and followed each saddle down on both sides. Isomers of one complex are taken to interconvert freely.", "structures": "The lowest few forms of each molecule and the lowest path's saddles were relaxed in ωB97X-D3(BJ), in def2-TZVP with def2-SVP on C and H. So were that path's intermediates, and the reactants' complex and the deepest one where the potential binds them by over 34 kJ/mol, in one whole spin. That functional also gave the harmonic vibrations (by finite differences), the dipoles, the Mayer bond orders and the Hirshfeld charges, whose free atoms are spherical, spin-restricted Hartree–Fock ones.", "energies": "Single points on those structures in def2-TZVPD, with no counterpoise correction. ωB97M-V is the main method, and each molecule has the spin that is lowest in it. Open shells are unrestricted, and so is a singlet saddle, pair's complex or molecule with a partly filled d shell, where ωB97X-D3(BJ) finds that lower. Those states were tested for stability only in that functional, from which the others start. The d⁰ molecules of Cr, Ru and Os were tested too, unless a doubt says otherwise, but are taken as open shells only where all four functionals prefer that by 8 kJ/mol or more, since exact exchange favours it. Other singlet molecules are restricted and untested. r²SCAN has no exact exchange, and usually puts barriers too low. Spin–orbit coupling is left out, but for the levels of free O, OH and halogen atoms, which are from separate first-order PBE0 runs in our DFT code.", "CCSD(T)": "On restricted Hartree–Fock orbitals with a frozen core, in def2-TZVPP, plus MP2's change on going to def2-QZVPP. It isn't extrapolated to a complete basis. Transition metals' outer s and p shells, and the d shells of Ga to Br and In to I, are correlated in these valence bases with no counterpoise correction, which overbinds their saddles and complexes (by up to 26 kJ/mol, or 39%, in a few tests in MP2).", "thermal_terms": "Ideal gases at 1 bar, of rigid rotors with unscaled harmonic vibrations, each in one conformer. The entropy of modes under about 100 cm⁻¹ is damped by Grimme's formula. All the methods share these terms.", "rates": "Transition-state theory from the free reactants over each saddle, with Eckart's tunnelling. That is in series with their meeting, as hard spheres 5 Å across, and with the products' parting, by detailed balance with such a meeting (or for a single product, with its falling apart at kT/h). They're forward rates, in the limit of high pressure, with any complex in a steady state. An error of 10 kJ/mol changes one eightfold at 300 °C. The shared entropies' error can be tenfold too, and isn't in the spread."}, "known_errors": ["Against measurements on small molecules, ωB97M-V missed three of our five marks. Its reaction enthalpies are off by 7 kJ/mol on average (8%) in 27 cases with no transition metal, which passed, and by 20 (24%) in 14 with one, which missed. Its 16 rates of abstraction are off threefold on average, which passed. Its 12 other rates are off twentyfold, and their changes between like cases by 106%, which missed. The worst are its only two of transition metals: Ti(NMe2)4 with NH3 is ten million times too slow, for no known reason, and Fe(CO)4 with H2, which changes spin, 20,000 times too fast. Its 20 activation energies are off by 7 kJ/mol (42%), which missed. In that order CCSD(T), which lacks that Ti case, is off by 6%, 16%, elevenfold, eightfold and 21%. Four more cases have no calculated rate. Nearly all the rates are of silanes and germanes, and none is of Mo, W, Ru, Rh or Ir, nor of an exchange between centres, a silylation, an addition to an oxo or a transfer of O.", "In 47 random cases with a rate, most of them small, a separate search from other random starts gave one over ten times higher in 1 (2%), by 300,000 times, and over ten times lower in 2.", "DFT refines only the potential's lowest saddle for a stage, unless that fails. "], "molecules": {"NbH3Cl2": {"spin": "singlet", "reacting_bonds": ["Nb–Cl 2.26 Å, order 1.11"], "charges_e": ["Nb +0.62"], "dipole_D": 0.76, "symmetry_number": 2}, "BH3": {"spin": "singlet", "reacting_bonds": ["B–H 1.20 Å, order 0.98"], "charges_e": ["B +0.18"], "dipole_D": 0.0, "symmetry_number": 6}, "NbH4Cl": {"spin": "singlet", "reacting_bonds": ["Nb–H 1.78 Å, order 0.96"], "charges_e": ["Nb +0.66"], "dipole_D": 0.9, "symmetry_number": 1}, "BH2Cl": {"spin": "singlet", "reacting_bonds": ["B–Cl 1.74 Å, order 1.32"], "charges_e": ["B +0.17"], "dipole_D": 0.64, "symmetry_number": 2}}, "reaction_enthalpy_at_298_K_kJ_mol": {"ωB97M-V": 108.4, "PW6B95-D3(BJ)": 110.5, "PBE0-D3(BJ)": 109.4, "r²SCAN-D4": 115.0, "CCSD(T)": 120.0, "range": "11.6 kJ/mol, 10% of their mean size", "signs": "agree"}, "of_which_zero_point_kJ_mol": -2.9, "reaction_entropy_at_298_K_J_mol_K": 22.5, "ωB97M-V_reaction_free_energy_at_1_bar_kJ_mol": {"100 °C": 99.8, "200 °C": 97.4, "300 °C": 94.9, "400 °C": 92.4}, "paths": [{"whole_spin": "singlet", "tries": 64, "path": "The lowest found. A lower one may exist.", "stages": [{"no_barrier": "On the potential the free reactants can fall together into the products' complex with no barrier. ωB97X-D3(BJ) single points at 22 places on that approach, from +1 to -113 kJ/mol over those molecules in their lowest spins, show none over 4 kJ/mol, though one between two of them wouldn't show, and that functional and basis tend to bind more than ωB97M-V does."}], "lowest_complexes_found": [{"what": "the reactants' complex", "enthalpy_over_the_free_reactants_at_298_K_kJ_mol": {"ωB97M-V": -163.7, "PW6B95-D3(BJ)": -183.7, "PBE0-D3(BJ)": -190.0, "r²SCAN-D4": -188.6, "range": "26.3 kJ/mol, 14% of their mean size", "signs": "agree"}, "entropy_at_298_K_J_mol_K": -147.0, "parting": ["Nb–Cl 2.31 Å, order 1.07", "B–H 1.28 Å, order 0.64"], "forming": ["Nb–H 1.96 Å, order 0.33", "B–Cl 3.83 Å, order 0.00"], "other_bonds_between_the_two": ["Nb–B 2.17 Å, order 0.68", "Nb–H 2.01 Å, order 0.25", "H–B 1.28 Å, order 0.66"], "charge_on_the_first_reactants_atoms_e": 0.07}]}], "rates": {"no_saddle": "The methods enter only by the reaction's free energy, so their agreement says nothing of the rate's error.", "°C": [100, 200, 300, 400], "log10_rate_constant_cm3_per_molecule_and_s": {"ωB97M-V": [-23.4, -20.1, -18.0, -16.5], "PW6B95-D3(BJ)": [-23.7, -20.4, -18.2, -16.6], "PBE0-D3(BJ)": [-23.6, -20.2, -18.1, -16.6], "r²SCAN-D4": [-24.3, -20.9, -18.6, -17.0], "CCSD(T)": [-25.0, -21.4, -19.0, -17.4], "range": [1.6, 1.3, 1.0, 0.9]}, "ωB97M-V_log10_chance_per_collision": [-14.2, -11.0, -8.9, -7.4], "ωB97M-V_limited_at_300_°C_by": "the products' parting, so this is only a ceiling, and the need to line up can make the real rate far lower"}, "doubts": ["Some of these results are doubtful; see the notes after them."], "notes_on_the_results": {"doubts": ["At 100 °C and 1 bar a complex's free energy in ωB97M-V is 109 kJ/mol under both the free reactants' and the products'. So once collisions have cooled it the pair can be held there, and the products may come far more slowly than this rate, which counts only free reactants."]}, "run_times": ["search over shapes, conformers and spins, with the learned potential OrbMol-v2, 4 runs (4 to 6 atoms): 12 to 40 s each on 4 vCPUs (AMD EPYC, Intel Xeon).", "ωB97X-D3(BJ) relaxations and vibrations, and single points in four functionals, in PySCF, 4 runs (4 to 6 atoms): 14 to 125 s each on 4 vCPUs (AMD EPYC).", "search for forms with the ligands in other places, with the learned potential OrbMol-v2, 2 runs (6 atoms): 18 to 25 s each on 4 vCPUs (AMD EPYC).", "ωB97X-D3(BJ) relaxations and vibrations, and single points in four functionals, in PySCF, 2 runs (6 atoms): 107 to 110 s each on 8 vCPUs (AMD EPYC).", "search for a reaction's path, with the learned potential OrbMol-v2 (10 atoms): 187 s on 16 vCPUs (AMD EPYC).", "ωB97X-D3(BJ) single points along a path, in PySCF (10 atoms): 119 s on 8 vCPUs (AMD EPYC).", "ωB97X-D3(BJ) relaxation of a complex, its vibrations, and single points in four functionals, in PySCF (10 atoms): 331 s on 8 vCPUs (Intel Xeon).", "CCSD(T) in a triple-zeta basis, and MP2 in that and a quadruple-zeta one, in PySCF (6 atoms): 133 s on 8 vCPUs (AMD EPYC).", "CCSD(T) in a triple-zeta basis, and MP2 in that and a quadruple-zeta one, in PySCF, 3 runs (4 to 6 atoms): 5 to 100 s each on 4 vCPUs (AMD EPYC)."]}